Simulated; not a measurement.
{"series": "Paramagnetic pairs with Y on a site of La in hexagonal La₂O₃, at the charge -1", "what_changes": "its partner (a small v is a vacancy)", "about": "These values are gathered from the members' own records, and the series may have further members that aren't given here. A pair of members is compared in the methods that have both. The methods disagree on it if two put it in opposite orders, each by more than any stated margin, and it's otherwise too close to tell if one is within that margin. Signs are counted likewise. A percentage is null where the mean size is within the margin. Agreement between methods doesn't show that they're right.", "quantities": [{"quantity": "the principal hyperfine coupling of ¹³⁹La, for the shell and along the axis where it's largest in HSE06, in MHz", "methods_and_checks": ["These are calculated by DFT in VASP, in HSE06, a dielectric-dependent PBE0, r²SCAN and PBEsol, all at HSE06's static structure, with no spin–orbit coupling. Even in the hybrids, a small isotropic part can be off by tens of per cent or more for that reason, as each record's tests on radicals show. Each cell has one k-point. For the same spin density a coupling goes as 1/S. Against measured couplings, HSE06's median error in size was 7% for nuclei other than transition-metal guests' own, which passed our check, and 39% for those, which missed it: d³ and d⁵ ions were too small, and the d⁷ and d⁸ ions of Co, Ni and Cu too large."], "members": [{"member": "Al_La, S = 1/2", "HSE06": 31.7, "DD-PBE0": 31.8, "r²SCAN": 36.8, "PBEsol": 36.8}, {"member": "O_i, S = 1/2", "note": "never the lowest charge", "HSE06": 44.1, "DD-PBE0": 44.6, "r²SCAN": 52.3, "PBEsol": 47.6}, {"member": "Y_La, S = 1/2", "HSE06": -19.5, "DD-PBE0": -19.7, "r²SCAN": -17.3, "PBEsol": -10.7}, {"member": "v_O, S = 1/2", "note": "on site 1 of O's 2 kinds (6 La at a mean 2.73 Å in the crystal); never the lowest charge", "HSE06": 18.3, "DD-PBE0": 18.4, "r²SCAN": 17.0, "PBEsol": 18.4}], "agreement": {"margin": 1.0, "all methods": {"on_each_member's_sign": {"agree": 4, "disagree": 0}, "on_each_pair's_order": {"agree": 6, "disagree": 0}}, "DD-PBE0 against HSE06": {"on_each_member's_sign": {"agree": 4, "disagree": 0}, "on_each_pair's_order": {"agree": 6, "disagree": 0}, "mean_difference": 0.125, "mean_absolute_difference_as_percent_of_the_mean_size": 0.8, "mean_absolute_difference_in_changes_between_members_as_percent_of_their_mean_size": 1.0}, "r²SCAN against HSE06": {"on_each_member's_sign": {"agree": 4, "disagree": 0}, "on_each_pair's_order": {"agree": 6, "disagree": 0}, "mean_difference": 3.55, "mean_absolute_difference_as_percent_of_the_mean_size": 14.8, "mean_absolute_difference_in_changes_between_members_as_percent_of_their_mean_size": 15.4}, "PBEsol against HSE06": {"on_each_member's_sign": {"agree": 4, "disagree": 0}, "on_each_pair's_order": {"agree": 6, "disagree": 0}, "mean_difference": 4.37, "mean_absolute_difference_as_percent_of_the_mean_size": 15.4, "mean_absolute_difference_in_changes_between_members_as_percent_of_their_mean_size": 13.6}}}, {"quantity": "the principal hyperfine coupling of ¹⁷O, for the shell and along the axis where it's largest in HSE06, in MHz", "methods_and_checks": ["These are calculated by DFT in VASP, in HSE06, a dielectric-dependent PBE0, r²SCAN and PBEsol, all at HSE06's static structure, with no spin–orbit coupling. Even in the hybrids, a small isotropic part can be off by tens of per cent or more for that reason, as each record's tests on radicals show. Each cell has one k-point. For the same spin density a coupling goes as 1/S. Against measured couplings, HSE06's median error in size was 7% for nuclei other than transition-metal guests' own, which passed our check, and 39% for those, which missed it: d³ and d⁵ ions were too small, and the d⁷ and d⁸ ions of Co, Ni and Cu too large."], "members": [{"member": "Al_La, S = 1/2", "HSE06": -12.1, "DD-PBE0": -12.0, "r²SCAN": -14.4, "PBEsol": -7.79}, {"member": "O_i, S = 1/2", "note": "never the lowest charge", "HSE06": -263.0, "DD-PBE0": -258.0, "r²SCAN": -281.0, "PBEsol": -216.0}, {"member": "Y_La, S = 1/2", "HSE06": -9.1, "DD-PBE0": -9.05, "r²SCAN": -10.7, "PBEsol": -5.41}, {"member": "v_O, S = 1/2", "note": "on site 1 of O's 2 kinds (6 La at a mean 2.73 Å in the crystal); never the lowest charge", "HSE06": -9.51, "DD-PBE0": -9.43, "r²SCAN": -11.4, "PBEsol": -5.84}], "agreement": {"margin": 1.0, "all methods": {"on_each_member's_sign": {"agree": 4, "disagree": 0}, "on_each_pair's_order": {"agree": 5, "disagree": 0, "too_close_to_tell": 1}}, "DD-PBE0 against HSE06": {"on_each_member's_sign": {"agree": 4, "disagree": 0}, "on_each_pair's_order": {"agree": 5, "disagree": 0, "too_close_to_tell": 1}, "mean_difference": 1.31, "mean_absolute_difference_as_percent_of_the_mean_size": 1.8, "mean_absolute_difference_in_changes_between_members_as_percent_of_their_mean_size": 1.9}, "r²SCAN against HSE06": {"on_each_member's_sign": {"agree": 4, "disagree": 0}, "on_each_pair's_order": {"agree": 5, "disagree": 0, "too_close_to_tell": 1}, "mean_difference": -5.95, "mean_absolute_difference_as_percent_of_the_mean_size": 8.1, "mean_absolute_difference_in_changes_between_members_as_percent_of_their_mean_size": 6.5}, "PBEsol against HSE06": {"on_each_member's_sign": {"agree": 4, "disagree": 0}, "on_each_pair's_order": {"agree": 5, "disagree": 0, "too_close_to_tell": 1}, "mean_difference": 14.7, "mean_absolute_difference_as_percent_of_the_mean_size": 20.0, "mean_absolute_difference_in_changes_between_members_as_percent_of_their_mean_size": 17.1}}}]}